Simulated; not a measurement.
{"property": "nucleation of a metal on a surface: a small cluster, flat against heaped", "metal": "Au", "atoms": 5, "substrate": "monolayer MoTe₂", "series": ["Au clusters on monolayer MoTe₂, by the number of atoms", "Clusters of 5 atoms on monolayer MoTe₂, by the metal", "Clusters of 5 Au atoms, by the substrate"], "slab": "It's one free-standing layer. Its cell has 48 atoms.", "method": "Plane-wave PAW DFT, with a dipole correction, a 2×2 k-mesh and 0.03 eV of Gaussian smearing, from which the energies are extrapolated to none. r²SCAN+rVV10 (cutoff 450 eV) chose the structures. PBEsol (420 eV) and rev-vdW-DF2 (420 eV) relaxed those again wherever they give a value, with no wider search. Each of these has its own lattice constant. In the DFT code each final energy had a search for lower electronic states with collinear spins, which doesn't try every magnetic order. There is no spin–orbit, zero-point or thermal term, and no vibrations were calculated. The free atom is in each method's lowest state, which needn't be the real atom's.", "search": "The learned potentials PET-MAD-S v1.6.0 and PET-OMat-S v1.0.0 (with D3) and a third one relaxed 470 random, grown and altered starts, and any that split or came within 4.3 Å of its periodic image was dropped. r²SCAN+rVV10 at 450 eV on a 1×1 k-mesh shifted off Γ began to relax 21 of their low structures, and went on with 6, of which 3 had the full settings. A potential also chose some of the relaxations' steps, but every structure here ends on DFT's own forces (at most 0.06 eV/Å, or 0.08 in the other relaxed methods).", "definitions": "A cluster is heaped if an atom sits on top of others, or stands over 1.2 Å above one and clearly further from the slab, so an upright one counts. Any other is called flat, and can be tilted, puckered or even three-dimensional. Either may be a saddle. One under which a bond of the slab has parted counts apart, as reacted. Reactions, alloying and defects weren't searched for. But for their difference, the energies are of the lower of flat and heaped, and a positive binding is a gain.", "known_errors": "This method missed our own marks against measurements. In r²SCAN+rVV10, dimers' binding on metals had a median error of 47% (0.09 eV; always guessing the measured median gives 34%), too strong in 6 of 14, with the right sign in 10 of 11 changes over 0.1 eV. Lone atoms' binding, nearly all on metals, had a median error of 26% (0.53 eV; always guessing the measured median gives 15%), too strong in 21 of 26, with the right sign in 48 of 62 changes over 0.1 eV. Whether the flat cluster of six is the lower gave the observed wetting in 50 of 59 pairs, and wrongly said 'wets' in 9 and 'does not wet' in 0, while guessing that metals alone are wetted gets 50. No nitride, silica or passivated face was among these. A search of twice the effort from another seed, on 25 random pairs of this sort, ended over 0.1 eV lower for 8 of 129 structures and as much higher for 1 (by at most 1.2 eV, or 11% of that one's binding against free atoms). It found 6 forms that the first hadn't, and missed 3. With a denser mesh (and a metal one layer thicker) or a wider sheet, the binding per atom of 12 clusters of four against free atoms moved by at most 0.09 eV (2%). Heaped less flat moved by at most 0.11 eV (10% of its mean size), but for one case whose new search missed the lowest heap, by 2.0 eV.", "doubts": ["Some of these results are doubtful; see the notes after them."], "note": "Its flat form's atoms differ in height by 1.0 Å, so that form isn't a level layer.", "energies_eV": {"heaped less flat, for the whole cluster (positive if flat is lower)": {"r²SCAN+rVV10": 0.09, "PBEsol": 0.12, "rev-vdW-DF2": 0.05}, "binding per atom, against lone adatoms": {"r²SCAN+rVV10": 1.05, "PBEsol": 0.97, "rev-vdW-DF2": 0.93}, "binding of the last atom, against a lone adatom": {"r²SCAN+rVV10": 1.22, "PBEsol": 1.15, "rev-vdW-DF2": 0.98}, "energy per atom over the bulk metal": {"r²SCAN+rVV10": 1.38, "PBEsol": 1.27, "rev-vdW-DF2": 1.17}, "binding per atom, against free atoms": {"r²SCAN+rVV10": 2.44, "PBEsol": 2.46, "rev-vdW-DF2": 2.2}, "binding against two clusters, of 3 and 2 atoms": {"r²SCAN+rVV10": 1.57, "PBEsol": 1.5, "rev-vdW-DF2": 1.25}}, "agreement_on_the_sign": {"heaped less flat, for the whole cluster (positive if flat is lower)": "too close to tell, as a value is within 0.05 eV of zero", "binding per atom, against lone adatoms": "all 3 methods agree"}, "structures_in_r²SCAN+rVV10": {"surface_cell_ang": [[14.16, 0.0], [7.08, 12.26]], "flat": {"shape": "three-dimensional", "raised_atoms": 0, "distances_between_neighbours_ang": [2.63, 2.63, 2.69, 2.7, 2.72, 2.72, 2.73], "each_atom's_nearest_in_the_slab_ang": ["Te 2.66", "Te 3.49", "Te 2.74", "Te 2.66", "Te 2.75"], "heights_over_the_clean_slab's_highest_atom_but_H_ang": [2.46, 3.47, 2.46, 2.46, 2.47], "largest_move_of_a_slab_atom_but_H_ang": 0.04, "bader_charge_e": -0.57, "atoms'_Hirshfeld_moments_muB": [0.1, 0.2, 0.1, 0.1, 0.1], "moment_of_the_cell_muB": 1.0, "highest_filled_and_lowest_empty_level_on_the_mesh_from_the_vacuum_eV": [-4.87, -4.67], "binding_within_the_cluster_lifted_off_and_frozen_eV": 9.06, "binding_of_that_frozen_cluster_to_the_slab_eV": 3.15, "distance_to_its_periodic_image_ang": 9.3, "atoms_from_its_middle_ang": ["Au 1.91 -0.47 -0.20", "Au -0.62 -0.36 0.81", "Au -2.12 1.56 -0.20", "Au 0.55 1.88 -0.20", "Au 0.28 -2.62 -0.20"], "nearest_slab_atoms_ang": ["Te 1.06 2.69 -2.69", "Te 2.86 -0.43 -2.69", "Te -2.51 2.65 -2.68", "Te 1.04 -3.50 -2.68"]}, "heaped": {"shape": "three-dimensional", "raised_atoms": 2, "distances_between_neighbours_ang": [2.6, 2.6, 2.61, 2.65, 2.74, 2.76, 2.83], "each_atom's_nearest_in_the_slab_ang": ["Te 2.63", "Te 3.77", "Te 2.70", "Te 2.61", "Te 4.53"], "heights_over_the_clean_slab's_highest_atom_but_H_ang": [2.41, 3.75, 2.42, 2.37, 4.35], "largest_move_of_a_slab_atom_but_H_ang": 0.07, "bader_charge_e": -0.5, "atoms'_Hirshfeld_moments_muB": [0.1, 0.1, 0.1, 0.1, 0.1], "moment_of_the_cell_muB": 1.0, "highest_filled_and_lowest_empty_level_on_the_mesh_from_the_vacuum_eV": [-4.61, -4.43], "binding_within_the_cluster_lifted_off_and_frozen_eV": 9.19, "binding_of_that_frozen_cluster_to_the_slab_eV": 2.94, "distance_to_its_periodic_image_ang": 9.7, "atoms_from_its_middle_ang": ["Au 1.70 -0.76 -0.65", "Au -0.73 -0.19 0.69", "Au -2.23 1.47 -0.64", "Au 0.50 1.72 -0.69", "Au 0.76 -2.24 1.29"], "nearest_slab_atoms_ang": ["Te 0.87 2.62 -3.11", "Te 2.63 -0.51 -3.09", "Te -2.71 2.57 -3.07", "Te -0.92 -0.52 -3.06"]}}, "lone_adatom": {"binding_against_the_free_atom_eV": {"r²SCAN+rVV10": 1.39, "PBEsol": 1.49, "rev-vdW-DF2": 1.27}, "in_r²SCAN+rVV10": {"each_atom's_nearest_in_the_slab_ang": ["Te 2.87, Te 2.87, Te 2.87"], "heights_over_the_clean_slab's_highest_atom_but_H_ang": [2.01], "largest_move_of_a_slab_atom_but_H_ang": 0.03, "bader_charge_e": -0.23, "atoms'_Hirshfeld_moments_muB": [0.4], "moment_of_the_cell_muB": 1.0, "highest_filled_and_lowest_empty_level_on_the_mesh_from_the_vacuum_eV": [-4.78, -4.42]}}, "free_atom's_unpaired_electrons": {"r²SCAN+rVV10": 1.0, "PBEsol": 1.0, "rev-vdW-DF2": 1.0, "HSE06+D3(BJ)": 1.0}, "bulk_metal_cohesive_energy_eV": {"r²SCAN+rVV10": 3.82, "PBEsol": 3.73, "rev-vdW-DF2": 3.37}, "clean_slab_in_r²SCAN+rVV10": {"band_edges_from_the_vacuum_on_a_3x3_mesh_through_Gamma_eV": [-5.07, -3.9]}, "other_runs": "Those of the lone adatom, the clean slab and the other references are in this pair's record of two atoms, and each smaller cluster's in its own.", "notes_on_the_results": {"doubts": ["The program questioned the state or energy of the flat cluster in r²SCAN+rVV10 (unconfirmed_state), the flat cluster in rev-vdW-DF2 (unconfirmed_state), the heaped cluster in PBEsol (unconfirmed_state) and the heaped cluster in rev-vdW-DF2 (unconfirmed_state)."]}, "run_times": ["relaxations with a learned potential, and not DFT, 4 runs (53 atoms): 1 to 20 s each on one shared H100.", "search for a cluster's structures on the learned potential PET-MAD-S v1.6.0 (53 atoms): 135 s on 8 vCPUs (Intel Xeon).", "search for a cluster's structures on the learned potential PET-OMat-S v1.0.0 (53 atoms): 115 s on 8 vCPUs (Intel Xeon).", "r²SCAN+rVV10 points of a first look at a cluster, in the DFT code, 6 runs (53 atoms): 145 to 315 s each on 8 vCPUs (AMD EPYC, AMD EPYC 9755, Intel Xeon).", "r²SCAN+rVV10 points of a first look at a cluster (first steps chosen on PET-MAD-S v1.6.0, corrected to them), in the DFT code, 8 runs (53 atoms): 127 to 166 s each on 8 vCPUs (AMD EPYC, AMD EPYC 9755).", "r²SCAN+rVV10 points of a first look at a cluster (first steps chosen on PET-OMat-S v1.0.0, corrected to them), in the DFT code, 7 runs (53 atoms): 135 to 336 s each on 8 vCPUs (AMD EPYC 9755, Intel Xeon).", "r²SCAN+rVV10 points that relax a cluster (first steps chosen on PET-MAD-S v1.6.0, corrected to them), in the DFT code, 2 runs (53 atoms): 282 to 299 s each on 8 vCPUs (AMD EPYC).", "r²SCAN+rVV10 points that relax a cluster, in the DFT code (53 atoms): 75 s on 8 vCPUs (AMD EPYC).", "r²SCAN+rVV10 points that relax a cluster, with the search for lower states (first steps chosen on PET-OMat-S v1.0.0, corrected to them), in the DFT code, 2 runs (53 atoms): 769 to 1,572 s each on 16 vCPUs (AMD EPYC, Intel Xeon).", "r²SCAN+rVV10 points that relax a cluster, with the search for lower states, in the DFT code (53 atoms): 1,692 s on 16 vCPUs (Intel Xeon).", "PBEsol points that relax a cluster, with the search for lower states (first steps chosen on PET-OMat-S v1.0.0, corrected to them), in the DFT code, 2 runs (53 atoms): 456 to 579 s each on 16 vCPUs (AMD EPYC, Intel Xeon).", "rev-vdW-DF2 points that relax a cluster, with the search for lower states (first steps chosen on PET-OMat-S v1.0.0, corrected to them), in the DFT code, 2 runs (53 atoms): 411 to 837 s each on 16 vCPUs (AMD EPYC, Intel Xeon).", "r²SCAN+rVV10 single points of a cluster lifted off its slab, with the search for lower states, in the DFT code, 2 runs (5 atoms): 84 to 201 s each on 8 vCPUs (AMD EPYC, Intel Xeon)."]}